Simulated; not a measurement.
{"formula": "Ta6O13(TeO3)2", "space_group": "P6_3/m", "property": "Bader charges", "method": {"name": "r²SCAN+rVV10, with Bader's analysis of the density", "program": "our DFT code", "known_error": "In our tests on over 100 crystals, our DFT code's and VASP's mean charges of an element differed by 0.01 e in the median, and by about 0.3 e at most, in perchlorates, where our DFT code's match a calculation with all the electrons."}, "notes": ["Sites are numbered by element in the order of the structure's list, and are given only where an element's atoms differ by 0.05 e or more.", "A Bader charge is not an oxidation state: in a salt it's usually smaller, and in an alloy it also counts how the atoms share the space.", "Our own script averages the atoms' charges, and gives any maximum of the density on a bond between two like atoms of a non-metal or metalloid to those atoms.", "The values leave out spin–orbit coupling.", "The remaining notes are on the crystal's structure and ground state.", "In a wide-gap oxide of Ti, V, Nb, Ta, Mo or W, the gap in r²SCAN+rVV10 is typically 0 to 15% below the measured edge of absorption, by our tests."], "values": {"mean_charges_e": {"Ta": 3.08, "Te": 2.49, "O": -1.23}, "charges_of_unlike_sites_e": {"O1": -1.26, "O2": -1.25, "O3": -1.17, "O4": -1.23, "O5": -1.25}, "mean_basin_volumes_Å3": {"Ta": 8.9, "Te": 15.8, "O": 13.4}}, "structure": {"cell": {"a": 6.228, "c": 20.575}, "sites": [["Ta", "12i", 0.0015, 0.3615, 0.1588], ["Te", "4f", "1/3", "2/3", 0.5123], ["O", "4f", "1/3", "2/3", 0.1384], ["O", "4f", "1/3", "2/3", 0.6672], ["O", "6h", 0.036, 0.415, 0.25], ["O", "12i", 0.0007, 0.7536, 0.1567], ["O", "12i", 0.057, 0.6324, 0.561]], "relaxed_in": "r²SCAN+rVV10", "starting_structure": "a guess, made by putting other elements into another crystal's structure, and relaxing or resizing it with learned potentials"}, "ground_state": {"method": "r²SCAN+rVV10", "program": "our DFT code", "energy_above_hull_meV_per_atom": 0, "magnetic_order": "none"}, "run_times": {"this_property": ["Our DFT code, r²SCAN+rVV10 single point with Bader charges (54 atoms, 72 k-points): 1.7 min on 16 vCPUs (Intel Xeon)."]}}